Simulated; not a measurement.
{"formula": "K2BaCaSb2", "space_group": "Pmc2_1", "property": "effective masses", "method": {"name": "r²SCAN+rVV10 without spin–orbit coupling or phonons, as the bare bands' conductivity masses, averaged over each edge's carriers at 300 K", "program": "The DFT code and BoltzTraP2 26.3.1", "known_error": "In our tests against HSE06 with spin–orbit coupling, r²SCAN's mean masses were 8% off for the electrons of 12 semiconductors and 13% off for the holes of nine, which were mostly too light."}, "notes": ["A carrier's mass is the harmonic mean over directions.", "The distance to the next band is the least at one k-point, among the states within 0.1 eV of the edge.", "Spin–orbit coupling on its heavy atoms can change the masses markedly.", "Coordinates of k are in the reciprocal axes of the conventional cell.", "The remaining notes are on the crystal's structure and ground state.", "The gap in r²SCAN+rVV10 is typically 20 to 30% too narrow, by our tests.", "With spin–orbit coupling a gap in r²SCAN+rVV10 is usually too narrow, so it needn't be nearer the real one than the gap without."], "structure": {"cell": {"a": 5.302, "b": 10.069, "c": 8.64}, "sites": [["K", "2a", 0, 0.1587, 0], ["K", "2b", 0.5, 0.0799, 0.3129], ["Ba", "2a", 0, 0.4434, 0.343], ["Ca", "2b", 0.5, 0.3155, 0.6909], ["Sb", "2a", 0, 0.1758, 0.5961], ["Sb", "2b", 0.5, 0.3864, 0.0562]], "relaxed_in": "r²SCAN+rVV10", "starting_structure": "a guess, made by putting other elements into another crystal's structure, and relaxing or resizing it with learned potentials"}, "values": {"electron_mass_mₑ": 0.39, "electron_masses_by_direction_mₑ": {"along a": 0.31, "along c": 0.32, "along b": 0.71}, "electron_density_of_states_mass_mₑ": 0.37, "effective_density_of_conduction_states_at_300_K_per_cm3": 5.7e+18, "conduction_bottom_at": "Γ", "distance_to_the_next_conduction_band_eV": 0.26, "hole_mass_mₑ": 0.98, "hole_masses_by_direction_mₑ": {"along c": 0.56, "along a": 0.8, "along b": 34}, "hole_density_of_states_mass_mₑ": 2.1, "effective_density_of_valence_states_at_300_K_per_cm3": 7.5e+19, "valence_top_at": "near k = (0.07, 0, 0)", "distance_to_the_next_valence_band_eV": 0.0}, "ground_state": {"method": "r²SCAN+rVV10", "program": "dft", "energy_above_hull_meV_per_atom": 0, "magnetic_order": "none"}, "run_times": {"this_property": ["r²SCAN+rVV10 single point with band energies, 6 runs (12 atoms, 24 k-points): from 11 s (bands at 30 k-points) to 68 s (bands at 320 k-points) on 16 vCPUs (Intel Xeon), summing to 3.6 min.", "r²SCAN+rVV10 single point with band energies (12 atoms, 24 k-points, bands at 1 k-point): 16 s on 4 vCPUs (Intel Xeon).", "BoltzTraP2, band interpolation and Boltzmann transport (12 atoms, 9 bands, 656 irreducible k-points): 13 s on 4 vCPUs (Intel Xeon).", "Together these used 59 vCPU-minutes."]}}